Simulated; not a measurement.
{"property": "nucleation of a metal on a surface: a small cluster, flat against heaped", "metal": "Co", "atoms": 6, "substrate": "bare wurtzite ZnO(10-10)", "series": ["Co clusters on bare wurtzite ZnO(10-10), by the number of atoms", "Clusters of 6 atoms on bare wurtzite ZnO(10-10), by the metal", "Clusters of 6 Co atoms, by the substrate"], "slab": "The slab was cut from the bulk crystal, with 4 bilayers, of which the lowest 2 are held. Its back is bare and relaxed. Its cell has 128 atoms.", "method": "Plane-wave PAW DFT, with a dipole correction, a 2×2 k-mesh shifted off Γ and 0.03 eV of Gaussian smearing, from which the energies are extrapolated to none. r²SCAN+rVV10 (cutoff 570 eV) chose the structures. PBEsol (510 eV) and rev-vdW-DF2 (510 eV) relaxed those again wherever they give a value, with no wider search. All are on r²SCAN+rVV10's lattice. HSE06+D3(BJ) (510 eV) gives single points on r²SCAN+rVV10's structures. In the DFT code each final energy had a search for lower electronic states with collinear spins, which doesn't try every magnetic order. There is no spin–orbit, zero-point or thermal term, and no vibrations were calculated. The free atom is in each method's lowest state, which needn't be the real atom's.", "search": "The learned potentials PET-MAD-S v1.6.0 and PET-OMat-S v1.0.0 (with D3) and a third one relaxed 550 random, grown and altered starts, and any that split or came within 4.3 Å of its periodic image was dropped. r²SCAN+rVV10 at 450 eV on a 1×1 k-mesh shifted off Γ began to relax 25 of their low structures, and went on with 9, of which 4 had the full settings. A potential also chose some of the relaxations' steps, but every structure here ends on DFT's own forces (at most 0.06 eV/Å, or 0.08 in the other relaxed methods). In PBEsol and rev-vdW-DF2 the lone adatom is a lower one, at another site or spin than the one that is printed, from a separate search for its diffusion in the same cell. The clusters had no such search, so that is left out of the agreement on the binding's sign.", "definitions": "A cluster is heaped if an atom sits on top of others, or stands over 1.2 Å above one and clearly further from the slab, so an upright one counts. Any other is called flat, and can be tilted, puckered or even three-dimensional. Either may be a saddle. One under which a bond of the slab has parted counts apart, as reacted. Reactions, alloying and defects weren't searched for. But for their difference, the energies are of the lower of flat and heaped, and a positive binding is a gain.", "known_errors": "This method missed our own marks against measurements. In r²SCAN+rVV10, dimers' binding on metals had a median error of 47% (0.09 eV; always guessing the measured median gives 34%), too strong in 6 of 14, with the right sign in 10 of 11 changes over 0.1 eV. Lone atoms' binding, nearly all on metals, had a median error of 26% (0.53 eV; always guessing the measured median gives 15%), too strong in 21 of 26, with the right sign in 48 of 62 changes over 0.1 eV. Whether the flat cluster of six is the lower gave the observed wetting in 50 of 59 pairs, and wrongly said 'wets' in 9 and 'does not wet' in 0, while guessing that metals alone are wetted gets 50. No nitride, silica or passivated face was among these. A search of twice the effort from another seed, on 25 random pairs of this sort, ended over 0.1 eV lower for 8 of 129 structures and as much higher for 1 (by at most 1.2 eV, or 11% of that one's binding against free atoms). It found 6 forms that the first hadn't, and missed 3. With a denser mesh (and a metal one layer thicker) or a wider sheet, the binding per atom of 12 clusters of four against free atoms moved by at most 0.09 eV (2%). Heaped less flat moved by at most 0.11 eV (10% of its mean size), but for one case whose new search missed the lowest heap, by 2.0 eV.", "doubts": ["Some of these results are doubtful; see the notes after them."], "note": "Its flat form's atoms differ in height by 1.1 Å, so that form isn't a level layer.", "energies_eV": {"heaped less flat, for the whole cluster (positive if flat is lower)": {"r²SCAN+rVV10": 0.11, "PBEsol": -0.05, "rev-vdW-DF2": 0.03, "HSE06+D3(BJ)": 0.4}, "binding per atom, against lone adatoms": {"r²SCAN+rVV10": 0.88, "PBEsol": 1.0, "rev-vdW-DF2": 0.97, "HSE06+D3(BJ)": 0.51}, "binding of the last atom, against a lone adatom": {"r²SCAN+rVV10": 1.32, "PBEsol": 1.24, "rev-vdW-DF2": 1.26}, "energy per atom over the bulk metal": {"r²SCAN+rVV10": 1.54, "PBEsol": 1.79, "rev-vdW-DF2": 1.61}, "binding per atom, against free atoms": {"r²SCAN+rVV10": 3.36, "PBEsol": 4.03, "rev-vdW-DF2": 3.56, "HSE06+D3(BJ)": 2.53}, "binding against two clusters, of 4 and 2 atoms": {"r²SCAN+rVV10": 1.64, "PBEsol": 2.03, "rev-vdW-DF2": 1.64, "HSE06+D3(BJ)": 1.35}, "binding against two clusters, of 3 and 3 atoms": {"r²SCAN+rVV10": 1.74, "PBEsol": 1.77, "rev-vdW-DF2": 1.4}}, "agreement_on_the_sign": {"heaped less flat, for the whole cluster (positive if flat is lower)": "too close to tell, as a value is within 0.05 eV of zero", "binding per atom, against lone adatoms": "all 2 methods agree"}, "reacted_over_the_lowest_intact_in_r²SCAN+rVV10_eV": -0.32, "structures_in_r²SCAN+rVV10": {"surface_cell_ang": [[12.9, 0.0], [0.0, 10.39]], "flat": {"shape": "three-dimensional", "raised_atoms": 0, "distances_between_neighbours_ang": [2.25, 2.26, 2.32, 2.33, 2.33, 2.34, 2.36, 2.38, 2.4], "each_atom's_nearest_in_the_slab_ang": ["O 1.89", "O 1.92", "O 1.92", "Zn 2.55, Zn 2.78", "Zn 2.61", "O 1.85"], "heights_over_the_clean_slab's_highest_atom_but_H_ang": [1.54, 1.89, 1.51, 2.26, 2.6, 1.78], "largest_move_of_a_slab_atom_but_H_ang": 0.56, "bader_charge_e": 1.18, "atoms'_Hirshfeld_moments_muB": [2.2, 2.3, 2.0, 1.9, 2.2, 2.3], "moment_of_the_cell_muB": 13.8, "highest_filled_and_lowest_empty_level_on_the_mesh_from_the_vacuum_eV": [-3.78, -3.73], "binding_within_the_cluster_lifted_off_and_frozen_eV": 12.11, "binding_of_that_frozen_cluster_to_the_slab_eV": 8.02, "distance_to_its_periodic_image_ang": 6.3, "atoms_from_its_middle_ang": ["Co -1.55 -1.96 -0.39", "Co 0.92 1.89 -0.04", "Co 0.70 -1.88 -0.42", "Co -0.42 0.02 0.33", "Co 1.80 -0.16 0.67", "Co -1.45 2.09 -0.15"], "nearest_slab_atoms_ang": ["O -1.97 2.20 -1.93", "O -1.95 -3.05 -1.89", "O 1.29 2.19 -1.90", "O 1.26 -3.00 -1.88", "Zn -1.86 0.13 -1.78", "Zn 1.29 0.15 -1.87", "Zn -0.35 -2.29 -2.91", "Zn -0.32 2.74 -2.86", "O -0.30 -0.35 -2.97", "Zn -3.61 -2.35 -2.80", "Zn 2.95 -2.36 -2.79"]}, "heaped": {"shape": "three-dimensional", "raised_atoms": 1, "distances_between_neighbours_ang": [2.23, 2.23, 2.24, 2.28, 2.28, 2.31, 2.38, 2.38, 2.43, 2.43, 3.09], "each_atom's_nearest_in_the_slab_ang": ["O 1.90", "Zn 2.49", "O 2.03, O 2.06", "O 1.90", "Zn 2.45", "O 3.95"], "heights_over_the_clean_slab's_highest_atom_but_H_ang": [1.62, 2.58, 1.43, 1.58, 2.52, 3.48], "largest_move_of_a_slab_atom_but_H_ang": 0.53, "bader_charge_e": 1.05, "atoms'_Hirshfeld_moments_muB": [2.1, 2.3, 2.3, 2.1, 2.1, 2.2], "moment_of_the_cell_muB": 14.0, "highest_filled_and_lowest_empty_level_on_the_mesh_from_the_vacuum_eV": [-4.06, -3.87], "binding_within_the_cluster_lifted_off_and_frozen_eV": 12.99, "binding_of_that_frozen_cluster_to_the_slab_eV": 7.03, "distance_to_its_periodic_image_ang": 6.6, "atoms_from_its_middle_ang": ["Co -1.22 -1.40 -0.58", "Co 1.20 0.75 0.38", "Co -0.05 2.49 -0.77", "Co 1.16 -1.29 -0.62", "Co -1.08 0.63 0.32", "Co 0.00 -1.17 1.28"], "nearest_slab_atoms_ang": ["O 1.58 -2.32 -2.16", "O -1.66 -2.35 -2.17", "O -1.50 2.91 -2.13", "O 1.43 2.89 -2.14", "Zn -1.62 0.86 -2.06", "Zn 1.54 0.87 -2.08", "Zn -0.03 3.48 -3.29", "Zn -0.05 -1.60 -3.14", "Zn 3.25 -1.65 -3.06", "Zn -3.32 -1.65 -3.06", "O -0.04 0.33 -3.22"]}, "reacted": {"shape": "three-dimensional", "distances_between_neighbours_ang": [2.27, 2.3, 2.31, 2.33, 2.36, 2.37, 2.42, 2.49, 2.51, 2.74, 3.0, 3.03], "each_atom's_nearest_in_the_slab_ang": ["Zn 2.39", "O 1.99", "O 1.91, O 1.97", "O 1.89", "O 2.02", "O 1.87"], "heights_over_the_clean_slab's_highest_atom_but_H_ang": [2.42, 1.68, 0.11, 1.52, 1.53, 1.44], "slab_bonds_parted": {"O–Zn": 3}, "largest_move_of_a_slab_atom_but_H_ang": 2.99, "bader_charge_e": 1.88, "atoms'_Hirshfeld_moments_muB": [2.1, 2.2, 2.3, 2.2, 2.2, 2.2], "moment_of_the_cell_muB": 14.0, "highest_filled_and_lowest_empty_level_on_the_mesh_from_the_vacuum_eV": [-4.2, -3.92], "distance_to_its_periodic_image_ang": 6.4, "atoms_from_its_middle_ang": ["Co 0.24 -0.02 0.97", "Co -1.36 1.41 0.23", "Co 0.79 0.03 -1.34", "Co 0.86 -2.05 0.07", "Co -1.52 -1.32 0.08", "Co 0.99 1.94 -0.01"], "nearest_slab_atoms_ang": ["O 1.03 3.35 -1.23", "O 1.02 -3.11 -1.48", "O -0.61 -0.29 -2.60", "O 2.44 -0.23 -2.38", "O -2.15 2.30 -1.37", "O -2.19 -2.64 -1.30", "Zn -2.27 0.29 -1.64", "Zn 2.60 -0.18 0.59", "Zn -0.54 -2.25 -2.41", "Zn 2.63 -2.20 -2.33", "Zn -0.63 3.04 -2.30", "Zn 2.69 3.04 -2.32", "Zn 4.08 0.47 -1.38", "Zn -0.60 0.49 -4.37"]}}, "states_in_HSE06+D3(BJ)": {"flat": {"moment_of_the_cell_muB": 14.0, "highest_filled_and_lowest_empty_level_on_the_mesh_from_the_vacuum_eV": [-3.43, -3.25]}, "heaped": {"moment_of_the_cell_muB": 14.0, "highest_filled_and_lowest_empty_level_on_the_mesh_from_the_vacuum_eV": [-4.05, -3.66]}, "clean slab": {"band_edges_from_the_vacuum_on_a_2x2_mesh_through_Gamma_eV": [-6.7, -4.17]}, "D3's_part_of_heaped_less_flat_which_can_jump_with_coordination_eV": 0.1}, "lone_adatom": {"binding_against_the_free_atom_eV": {"r²SCAN+rVV10": 2.48, "PBEsol": 3.03, "rev-vdW-DF2": 2.58, "HSE06+D3(BJ)": 2.02}, "in_r²SCAN+rVV10": {"each_atom's_nearest_in_the_slab_ang": ["O 1.87"], "heights_over_the_clean_slab's_highest_atom_but_H_ang": [1.47], "largest_move_of_a_slab_atom_but_H_ang": 0.5, "bader_charge_e": 0.37, "atoms'_Hirshfeld_moments_muB": [2.7], "moment_of_the_cell_muB": 3.0, "highest_filled_and_lowest_empty_level_on_the_mesh_from_the_vacuum_eV": [-5.15, -4.02]}}, "free_atom's_unpaired_electrons": {"r²SCAN+rVV10": 3.0, "PBEsol": 3.0, "rev-vdW-DF2": 3.0, "HSE06+D3(BJ)": 3.0}, "bulk_metal_cohesive_energy_eV": {"r²SCAN+rVV10": 4.89, "PBEsol": 5.82, "rev-vdW-DF2": 5.17}, "fcc_Co_over_the_hcp_that_is_the_reference_eV": {"r²SCAN+rVV10": -0.04, "PBEsol": 0.02, "rev-vdW-DF2": 0.02}, "clean_slab_in_r²SCAN+rVV10": {"band_edges_from_the_vacuum_on_a_2x2_mesh_through_Gamma_eV": [-5.91, -4.65]}, "other_runs": "Those of the lone adatom, the clean slab and the other references are in this pair's record of two atoms, and each smaller cluster's in its own.", "notes_on_the_results": {"doubts": ["With 6 Co a learned potential gave a lower structure that came too near its periodic image, such as an endless chain, so a larger cell may hold a lower and longer shape.", "With 2, 3, 4, 5 and 6 Co a reacted structure lies lower in r²SCAN+rVV10, so the intact ones that the energies use are only metastable.", "The program questioned the state or energy of the flat cluster in HSE06+D3(BJ) (dispersion_reference_change, gap_may_close) and the heaped cluster in HSE06+D3(BJ) (dispersion_reference_change)."]}, "run_times": ["relaxations with a learned potential, and not DFT, 5 runs (134 atoms): 1 to 30 s each on one shared H100.", "search for a cluster's structures on the learned potential PET-MAD-S v1.6.0 (134 atoms): 1,083 s on 8 vCPUs (Intel Xeon).", "search for a cluster's structures on the learned potential PET-OMat-S v1.0.0 (134 atoms): 560 s on 8 vCPUs (AMD EPYC).", "r²SCAN+rVV10 points of a first look at a cluster, in the DFT code, 8 runs (134 atoms): 500 to 1,082 s each on 8 vCPUs (AMD EPYC, AMD EPYC 9755, Intel Xeon).", "r²SCAN+rVV10 points of a first look at a cluster (first steps chosen on PET-OMat-S v1.0.0, corrected to them), in the DFT code, 7 runs (134 atoms): 399 to 1,339 s each on 8 vCPUs (AMD EPYC, AMD EPYC 9755, Intel Xeon).", "r²SCAN+rVV10 points of a first look at a cluster (first steps chosen on PET-MAD-S v1.6.0, corrected to them), in the DFT code, 10 runs (134 atoms): 287 to 899 s each on 8 vCPUs (AMD EPYC, AMD EPYC 9755, Intel Xeon).", "r²SCAN+rVV10 points that relax a cluster (first steps chosen on PET-MAD-S v1.6.0, corrected to them), in the DFT code, 2 runs (134 atoms): 1,078 to 4,817 s each on 8 vCPUs (AMD EPYC 9755, Intel Xeon).", "r²SCAN+rVV10 points that relax a cluster, in the DFT code, 3 runs (134 atoms): 463 to 1,514 s each on 8 vCPUs (Intel Xeon).", "r²SCAN+rVV10 points that relax a cluster (first steps chosen on PET-OMat-S v1.0.0, corrected to them), in the DFT code, 4 runs (134 atoms): 346 to 2,063 s each on 8 vCPUs (AMD EPYC, AMD EPYC 9755, Intel Xeon).", "r²SCAN+rVV10 points that relax a cluster, with the search for lower states (first steps chosen on PET-OMat-S v1.0.0, corrected to them), in the DFT code, 2 runs (134 atoms): 2,554 to 7,168 s each on 16 vCPUs (AMD EPYC, Intel Xeon).", "r²SCAN+rVV10 points that relax a cluster, with the search for lower states, in the DFT code, 2 runs (134 atoms): 3,141 to 4,298 s each on 16 vCPUs (Intel Xeon, Intel Xeon 6975P-C).", "PBEsol points that relax a cluster, with the search for lower states (first steps chosen on PET-OMat-S v1.0.0, corrected to them), in the DFT code (134 atoms): 1,353 s on 16 vCPUs (AMD EPYC).", "rev-vdW-DF2 points that relax a cluster, with the search for lower states (first steps chosen on PET-OMat-S v1.0.0, corrected to them), in the DFT code (134 atoms): 885 s on 16 vCPUs (AMD EPYC).", "HSE06+D3(BJ) single point of a cluster on its slab, with the search for lower states, in the DFT code (134 atoms): 15,590 s on 32 vCPUs (AMD EPYC).", "r²SCAN+rVV10 single points of a cluster lifted off its slab, with the search for lower states, in the DFT code, 2 runs (6 atoms): 611 to 3,913 s each on 8 vCPUs (AMD EPYC, Intel Xeon).", "PBEsol points that relax a cluster, with the search for lower states, in the DFT code (134 atoms): 1,619 s on 16 vCPUs (AMD EPYC).", "rev-vdW-DF2 points that relax a cluster, with the search for lower states, in the DFT code (134 atoms): 1,183 s on 16 vCPUs (AMD EPYC).", "HSE06+D3(BJ) single point, with no result as it ran out of memory: 11,352 s on 32 vCPUs (AMD EPYC).", "HSE06+D3(BJ) single point of a cluster on its slab, with the search for lower states, in the DFT code (134 atoms): 431 s on one H100."]}